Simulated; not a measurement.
{"series": "Clusters of 4 atoms on hydroxylated monoclinic HfO₂(-111), with 2.3 terminal OH and 2.3 bridging OH per nm²", "what_changes": "the metal", "about": "These values are gathered from the members' own records, and the series may have further members that aren't given here. A pair of members is compared in the methods that have both. The methods disagree on it if two put it in opposite orders, each by more than any stated margin, and it's otherwise too close to tell if one is within that margin. Signs are counted likewise. A percentage is null where the mean size is within the margin. Agreement between methods doesn't show that they're right.", "quantities": [{"quantity": "heaped less flat, for the whole cluster (positive if flat is lower), in eV", "methods_and_checks": ["Slab DFT in our DFT code, on the lowest flat and heaped clusters that a search with learned potentials and DFT found. Each semilocal method relaxed those, and any hybrid's or VASP's values are single points. A positive binding is a gain. One that breaks or much stretches a bond of the slab counts as reacted, and is used only where no other was found, or where most clusters react. A cluster is heaped if an atom sits on top of others, or stands over 1.2 Å above one and clearly further from the slab, so an upright one counts. Any other is called flat, and can be tilted, puckered or even three-dimensional. Either may be a saddle. This method missed our own marks against measurements. In r²SCAN+rVV10, dimers' binding on metals had a median error of 47% (0.09 eV; always guessing the measured median gives 34%), too strong in 6 of 14, with the right sign in 10 of 11 changes over 0.1 eV. Lone atoms' binding, nearly all on metals, had a median error of 26% (0.53 eV; always guessing the measured median gives 15%), too strong in 21 of 26, with the right sign in 48 of 62 changes over 0.1 eV. Whether the flat cluster of six is the lower gave the observed wetting in 50 of 59 pairs, and wrongly said 'wets' in 9 and 'does not wet' in 0, while guessing that metals alone are wetted gets 50. No nitride, silica or passivated face was among these. The search can miss a form's lowest cluster, and the slab, its mesh or a sheet's cell can be too small. A search of twice the effort from another seed, on 25 random pairs whose surface mostly stays intact, ended over 0.1 eV lower for 8 of 129 structures and as much higher for 1 (by at most 1.2 eV, or 11% of that one's binding against free atoms). It found 6 forms that the first hadn't, and missed 3. With a denser mesh (and a metal one layer thicker) or a wider sheet, the binding per atom of 12 clusters of four against free atoms moved by at most 0.09 eV (2%). Heaped less flat moved by at most 0.11 eV (10% of its mean size), but for one case whose new search missed the lowest heap, by 2.0 eV."], "members": [{"member": "Ag", "r²SCAN+rVV10": 0.42, "PBEsol": 0.38, "rev-vdW-DF2": 0.22, "HSE06+D3(BJ)": 0.35}, {"member": "Al", "note": "Its flat form's atoms differ in height by 1.2 Å, so that form isn't a level layer. Its own record lists doubts.", "r²SCAN+rVV10": -0.05, "PBEsol": -0.03, "rev-vdW-DF2": -0.08, "HSE06+D3(BJ)": -0.08}, {"member": "Au", "r²SCAN+rVV10": 0.56, "PBEsol": 0.48, "rev-vdW-DF2": 0.36, "HSE06+D3(BJ)": 0.49}, {"member": "Bi", "note": "Its flat form's atoms differ in height by 1.2 Å, so that form isn't a level layer.", "r²SCAN+rVV10": -1.0, "PBEsol": -0.99, "rev-vdW-DF2": -0.95, "HSE06+D3(BJ)": -0.93}, {"member": "Co", "note": "Its own record lists doubts.", "r²SCAN+rVV10": 0.32, "PBEsol": -0.7, "rev-vdW-DF2": -0.57, "HSE06+D3(BJ)": 0.75}, {"member": "Cu", "note": "Its own record lists doubts.", "r²SCAN+rVV10": 1.0, "PBEsol": 0.8, "rev-vdW-DF2": 0.72, "HSE06+D3(BJ)": 0.77}, {"member": "Fe", "note": "Its own record lists doubts.", "r²SCAN+rVV10": 0.01, "rev-vdW-DF2": -0.43, "HSE06+D3(BJ)": 0.53}, {"member": "In", "r²SCAN+rVV10": -0.02, "PBEsol": -0.02, "rev-vdW-DF2": 0.02, "HSE06+D3(BJ)": -0.04}, {"member": "Mg", "note": "Its own record lists doubts.", "r²SCAN+rVV10": 0.35, "PBEsol": 0.31, "rev-vdW-DF2": 0.23, "HSE06+D3(BJ)": 0.32}, {"member": "Mn", "note": "A reacted structure lies 1.3 eV lower in r²SCAN+rVV10. Its own record lists doubts.", "r²SCAN+rVV10": 0.09, "HSE06+D3(BJ)": 0.13}, {"member": "Mo", "note": "A reacted structure lies 1.4 eV lower in r²SCAN+rVV10. Its own record lists doubts.", "r²SCAN+rVV10": -0.03, "rev-vdW-DF2": -0.15, "HSE06+D3(BJ)": -0.08}, {"member": "Nb", "note": "A reacted structure lies 2.0 eV lower in r²SCAN+rVV10. Its own record lists doubts.", "r²SCAN+rVV10": 0.55, "rev-vdW-DF2": 0.54, "HSE06+D3(BJ)": 0.5}, {"member": "Ni", "note": "Its own record lists doubts.", "r²SCAN+rVV10": 0.02, "PBEsol": -0.79, "rev-vdW-DF2": -0.71, "HSE06+D3(BJ)": 1.0}, {"member": "Pd", "note": "Its own record lists doubts.", "r²SCAN+rVV10": -0.56, "PBEsol": -0.5, "rev-vdW-DF2": -0.49, "HSE06+D3(BJ)": -0.57}, {"member": "Pt", "note": "Its own record lists doubts.", "r²SCAN+rVV10": -0.67, "PBEsol": -0.64, "rev-vdW-DF2": -0.64, "HSE06+D3(BJ)": -0.73}, {"member": "Rh", "note": "Its flat form's atoms differ in height by 1.1 Å, so that form isn't a level layer. Its own record lists doubts.", "r²SCAN+rVV10": -0.69, "PBEsol": -1.03, "rev-vdW-DF2": -0.96}, {"member": "Ru", "note": "A reacted structure lies 0.7 eV lower in r²SCAN+rVV10. Its own record lists doubts.", "r²SCAN+rVV10": 0.07, "PBEsol": 0.45, "rev-vdW-DF2": 0.38}, {"member": "Sb", "note": "Its flat form's atoms differ in height by 1.0 Å, so that form isn't a level layer.", "r²SCAN+rVV10": -0.93, "PBEsol": -0.98, "rev-vdW-DF2": -0.9, "HSE06+D3(BJ)": -0.85}, {"member": "W", "note": "A reacted structure lies 1.7 eV lower in r²SCAN+rVV10. Its own record lists doubts.", "r²SCAN+rVV10": -0.01, "rev-vdW-DF2": 0.03, "HSE06+D3(BJ)": 0.13}, {"member": "Zn", "r²SCAN+rVV10": -0.14, "PBEsol": -0.36, "rev-vdW-DF2": -0.1, "HSE06+D3(BJ)": -0.17}], "agreement": {"margin": 0.05, "all methods": {"on_each_member's_sign": {"agree": 13, "disagree": 3, "too_close_to_tell": 4}, "on_each_pair's_order": {"agree": 130, "disagree": 39, "too_close_to_tell": 19}}, "rev-vdW-DF2 against r²SCAN+rVV10": {"on_each_member's_sign": {"agree": 12, "disagree": 1, "too_close_to_tell": 6}, "on_each_pair's_order": {"agree": 131, "disagree": 17, "too_close_to_tell": 23}, "mean_difference": -0.141, "mean_absolute_difference_as_percent_of_the_mean_size": 52.7, "mean_absolute_difference_in_changes_between_members_as_percent_of_their_mean_size": 50.3}, "HSE06+D3(BJ) against r²SCAN+rVV10": {"on_each_member's_sign": {"agree": 12, "disagree": 0, "too_close_to_tell": 6}, "on_each_pair's_order": {"agree": 120, "disagree": 13, "too_close_to_tell": 20}, "mean_difference": 0.0894, "mean_absolute_difference_as_percent_of_the_mean_size": 43.2, "mean_absolute_difference_in_changes_between_members_as_percent_of_their_mean_size": 44.7}, "PBEsol against r²SCAN+rVV10": {"on_each_member's_sign": {"agree": 11, "disagree": 1, "too_close_to_tell": 3}, "on_each_pair's_order": {"agree": 84, "disagree": 12, "too_close_to_tell": 9}, "mean_difference": -0.153, "mean_absolute_difference_as_percent_of_the_mean_size": 48.5, "mean_absolute_difference_in_changes_between_members_as_percent_of_their_mean_size": 52.2}}}, {"quantity": "binding per atom, against lone adatoms, in eV", "methods_and_checks": ["Slab DFT in our DFT code, on the lowest flat and heaped clusters that a search with learned potentials and DFT found. Each semilocal method relaxed those, and any hybrid's or VASP's values are single points. A positive binding is a gain. One that breaks or much stretches a bond of the slab counts as reacted, and is used only where no other was found, or where most clusters react. A cluster is heaped if an atom sits on top of others, or stands over 1.2 Å above one and clearly further from the slab, so an upright one counts. Any other is called flat, and can be tilted, puckered or even three-dimensional. Either may be a saddle. This method missed our own marks against measurements. In r²SCAN+rVV10, dimers' binding on metals had a median error of 47% (0.09 eV; always guessing the measured median gives 34%), too strong in 6 of 14, with the right sign in 10 of 11 changes over 0.1 eV. Lone atoms' binding, nearly all on metals, had a median error of 26% (0.53 eV; always guessing the measured median gives 15%), too strong in 21 of 26, with the right sign in 48 of 62 changes over 0.1 eV. Whether the flat cluster of six is the lower gave the observed wetting in 50 of 59 pairs, and wrongly said 'wets' in 9 and 'does not wet' in 0, while guessing that metals alone are wetted gets 50. No nitride, silica or passivated face was among these. The search can miss a form's lowest cluster, and the slab, its mesh or a sheet's cell can be too small. A search of twice the effort from another seed, on 25 random pairs whose surface mostly stays intact, ended over 0.1 eV lower for 8 of 129 structures and as much higher for 1 (by at most 1.2 eV, or 11% of that one's binding against free atoms). It found 6 forms that the first hadn't, and missed 3. With a denser mesh (and a metal one layer thicker) or a wider sheet, the binding per atom of 12 clusters of four against free atoms moved by at most 0.09 eV (2%). Heaped less flat moved by at most 0.11 eV (10% of its mean size), but for one case whose new search missed the lowest heap, by 2.0 eV."], "members": [{"member": "Ag", "r²SCAN+rVV10": 1.07, "PBEsol": 1.18, "rev-vdW-DF2": 1.03, "HSE06+D3(BJ)": 1.02}, {"member": "Al", "note": "Its flat form's atoms differ in height by 1.2 Å, so that form isn't a level layer. Its own record lists doubts.", "r²SCAN+rVV10": 0.29, "PBEsol": 0.43, "rev-vdW-DF2": 0.31, "HSE06+D3(BJ)": 0.35}, {"member": "Au", "r²SCAN+rVV10": 1.42, "PBEsol": 1.56, "rev-vdW-DF2": 1.37, "HSE06+D3(BJ)": 1.41}, {"member": "Bi", "note": "Its flat form's atoms differ in height by 1.2 Å, so that form isn't a level layer.", "r²SCAN+rVV10": 1.53, "PBEsol": 1.79, "rev-vdW-DF2": 1.63, "HSE06+D3(BJ)": 1.51}, {"member": "Co", "note": "Its own record lists doubts.", "r²SCAN+rVV10": 0.89, "PBEsol": 0.76, "rev-vdW-DF2": 0.76, "HSE06+D3(BJ)": 0.94}, {"member": "Cu", "note": "Its own record lists doubts.", "r²SCAN+rVV10": 1.22, "PBEsol": 1.29, "rev-vdW-DF2": 1.25, "HSE06+D3(BJ)": 1.17}, {"member": "Fe", "note": "Its own record lists doubts.", "r²SCAN+rVV10": 0.73, "rev-vdW-DF2": 1.22, "HSE06+D3(BJ)": 0.42}, {"member": "In", "r²SCAN+rVV10": 0.25, "PBEsol": 0.41, "rev-vdW-DF2": 0.3, "HSE06+D3(BJ)": 0.32}, {"member": "Mg", "note": "Its own record lists doubts.", "r²SCAN+rVV10": 0.39, "PBEsol": 0.4, "rev-vdW-DF2": 0.29, "HSE06+D3(BJ)": 0.43}, {"member": "Mn", "note": "A reacted structure lies 1.3 eV lower in r²SCAN+rVV10. Its own record lists doubts.", "r²SCAN+rVV10": 0.59, "HSE06+D3(BJ)": 0.58}, {"member": "Mo", "note": "A reacted structure lies 1.4 eV lower in r²SCAN+rVV10. Its own record lists doubts.", "r²SCAN+rVV10": 1.9, "PBEsol": 2.33, "rev-vdW-DF2": 2.27, "HSE06+D3(BJ)": 1.73}, {"member": "Nb", "note": "A reacted structure lies 2.0 eV lower in r²SCAN+rVV10. Its own record lists doubts.", "r²SCAN+rVV10": 1.64, "rev-vdW-DF2": 2.02, "HSE06+D3(BJ)": 1.59}, {"member": "Ni", "note": "Its own record lists doubts.", "r²SCAN+rVV10": 0.35, "PBEsol": 0.21, "rev-vdW-DF2": 0.24, "HSE06+D3(BJ)": 0.57}, {"member": "Pd", "note": "Its own record lists doubts.", "r²SCAN+rVV10": 0.12, "PBEsol": 0.08, "rev-vdW-DF2": 0.1, "HSE06+D3(BJ)": 0.06}, {"member": "Pt", "note": "Its own record lists doubts.", "r²SCAN+rVV10": 0.42, "PBEsol": 0.35, "rev-vdW-DF2": 0.39, "HSE06+D3(BJ)": 0.33}, {"member": "Rh", "note": "Its flat form's atoms differ in height by 1.1 Å, so that form isn't a level layer. Its own record lists doubts.", "r²SCAN+rVV10": 0.65, "PBEsol": 0.84, "rev-vdW-DF2": 0.78, "HSE06+D3(BJ)": 0.42}, {"member": "Ru", "note": "A reacted structure lies 0.7 eV lower in r²SCAN+rVV10. Its own record lists doubts.", "r²SCAN+rVV10": 1.07, "PBEsol": 1.47, "rev-vdW-DF2": 1.38}, {"member": "Sb", "note": "Its flat form's atoms differ in height by 1.0 Å, so that form isn't a level layer.", "r²SCAN+rVV10": 1.58, "PBEsol": 1.82, "rev-vdW-DF2": 1.64, "HSE06+D3(BJ)": 1.53}, {"member": "W", "note": "A reacted structure lies 1.7 eV lower in r²SCAN+rVV10. Its own record lists doubts.", "r²SCAN+rVV10": 2.48, "PBEsol": 2.79, "rev-vdW-DF2": 2.74, "HSE06+D3(BJ)": 2.37}, {"member": "Zn", "r²SCAN+rVV10": 0.2, "PBEsol": 0.26, "rev-vdW-DF2": 0.07, "HSE06+D3(BJ)": 0.14}], "agreement": {"margin": 0.04, "all methods": {"on_each_member's_sign": {"agree": 20, "disagree": 0}, "on_each_pair's_order": {"agree": 161, "disagree": 16, "too_close_to_tell": 12}}, "rev-vdW-DF2 against r²SCAN+rVV10": {"on_each_member's_sign": {"agree": 19, "disagree": 0}, "on_each_pair's_order": {"agree": 155, "disagree": 5, "too_close_to_tell": 11}, "mean_difference": 0.0837, "mean_absolute_difference_as_percent_of_the_mean_size": 15.4, "mean_absolute_difference_in_changes_between_members_as_percent_of_their_mean_size": 27.7}, "HSE06+D3(BJ) against r²SCAN+rVV10": {"on_each_member's_sign": {"agree": 19, "disagree": 0}, "on_each_pair's_order": {"agree": 156, "disagree": 5, "too_close_to_tell": 10}, "mean_difference": -0.0437, "mean_absolute_difference_as_percent_of_the_mean_size": 9.7, "mean_absolute_difference_in_changes_between_members_as_percent_of_their_mean_size": 16.4}, "PBEsol against r²SCAN+rVV10": {"on_each_member's_sign": {"agree": 17, "disagree": 0}, "on_each_pair's_order": {"agree": 122, "disagree": 7, "too_close_to_tell": 7}, "mean_difference": 0.126, "mean_absolute_difference_as_percent_of_the_mean_size": 18.3, "mean_absolute_difference_in_changes_between_members_as_percent_of_their_mean_size": 25.4}}}, {"quantity": "energy per atom over the bulk metal, in eV", "methods_and_checks": ["Slab DFT in our DFT code, on the lowest flat and heaped clusters that a search with learned potentials and DFT found. Each semilocal method relaxed those, and any hybrid's or VASP's values are single points. A positive binding is a gain. One that breaks or much stretches a bond of the slab counts as reacted, and is used only where no other was found, or where most clusters react. A cluster is heaped if an atom sits on top of others, or stands over 1.2 Å above one and clearly further from the slab, so an upright one counts. Any other is called flat, and can be tilted, puckered or even three-dimensional. Either may be a saddle. This method missed our own marks against measurements. In r²SCAN+rVV10, dimers' binding on metals had a median error of 47% (0.09 eV; always guessing the measured median gives 34%), too strong in 6 of 14, with the right sign in 10 of 11 changes over 0.1 eV. Lone atoms' binding, nearly all on metals, had a median error of 26% (0.53 eV; always guessing the measured median gives 15%), too strong in 21 of 26, with the right sign in 48 of 62 changes over 0.1 eV. Whether the flat cluster of six is the lower gave the observed wetting in 50 of 59 pairs, and wrongly said 'wets' in 9 and 'does not wet' in 0, while guessing that metals alone are wetted gets 50. No nitride, silica or passivated face was among these. The search can miss a form's lowest cluster, and the slab, its mesh or a sheet's cell can be too small. A search of twice the effort from another seed, on 25 random pairs whose surface mostly stays intact, ended over 0.1 eV lower for 8 of 129 structures and as much higher for 1 (by at most 1.2 eV, or 11% of that one's binding against free atoms). It found 6 forms that the first hadn't, and missed 3. With a denser mesh (and a metal one layer thicker) or a wider sheet, the binding per atom of 12 clusters of four against free atoms moved by at most 0.09 eV (2%). Heaped less flat moved by at most 0.11 eV (10% of its mean size), but for one case whose new search missed the lowest heap, by 2.0 eV."], "members": [{"member": "Ag", "r²SCAN+rVV10": 1.23, "PBEsol": 1.26, "rev-vdW-DF2": 1.12}, {"member": "Al", "note": "Its flat form's atoms differ in height by 1.2 Å, so that form isn't a level layer. Its own record lists doubts.", "r²SCAN+rVV10": 1.0, "PBEsol": 1.08, "rev-vdW-DF2": 0.9}, {"member": "Au", "r²SCAN+rVV10": 1.11, "PBEsol": 1.15, "rev-vdW-DF2": 1.03}, {"member": "Co", "note": "Its own record lists doubts.", "r²SCAN+rVV10": 1.9, "PBEsol": 2.19, "rev-vdW-DF2": 2.01}, {"member": "Cu", "note": "Its own record lists doubts.", "r²SCAN+rVV10": 1.38, "PBEsol": 1.42, "rev-vdW-DF2": 1.24}, {"member": "Fe", "note": "Its own record lists doubts.", "r²SCAN+rVV10": 2.07, "rev-vdW-DF2": 2.0}, {"member": "Mg", "note": "Its own record lists doubts.", "r²SCAN+rVV10": 0.58, "PBEsol": 0.66, "rev-vdW-DF2": 0.51}, {"member": "Mo", "note": "A reacted structure lies 1.4 eV lower in r²SCAN+rVV10. Its own record lists doubts.", "r²SCAN+rVV10": 2.76, "PBEsol": 2.79, "rev-vdW-DF2": 2.67}, {"member": "Nb", "note": "A reacted structure lies 2.0 eV lower in r²SCAN+rVV10. Its own record lists doubts.", "r²SCAN+rVV10": 2.33, "rev-vdW-DF2": 2.34}, {"member": "Ni", "note": "Its own record lists doubts.", "r²SCAN+rVV10": 1.75, "PBEsol": 1.82, "rev-vdW-DF2": 1.65}, {"member": "Pd", "note": "Its own record lists doubts.", "r²SCAN+rVV10": 1.59, "PBEsol": 1.68, "rev-vdW-DF2": 1.55}, {"member": "Pt", "note": "Its own record lists doubts.", "r²SCAN+rVV10": 1.81, "PBEsol": 1.9, "rev-vdW-DF2": 1.76}, {"member": "Rh", "note": "Its flat form's atoms differ in height by 1.1 Å, so that form isn't a level layer. Its own record lists doubts.", "r²SCAN+rVV10": 2.29, "PBEsol": 2.4, "rev-vdW-DF2": 2.28}, {"member": "Ru", "note": "A reacted structure lies 0.7 eV lower in r²SCAN+rVV10. Its own record lists doubts.", "r²SCAN+rVV10": 2.88, "PBEsol": 3.1, "rev-vdW-DF2": 2.93}, {"member": "W", "note": "A reacted structure lies 1.7 eV lower in r²SCAN+rVV10. Its own record lists doubts.", "r²SCAN+rVV10": 3.5, "PBEsol": 3.46, "rev-vdW-DF2": 3.3}, {"member": "Zn", "r²SCAN+rVV10": 1.01, "PBEsol": 1.0, "rev-vdW-DF2": 0.75}], "agreement": {"margin": 0.04, "all methods": {"on_each_member's_sign": {"agree": 16, "disagree": 0}, "on_each_pair's_order": {"agree": 117, "disagree": 0, "too_close_to_tell": 3}}, "rev-vdW-DF2 against r²SCAN+rVV10": {"on_each_member's_sign": {"agree": 16, "disagree": 0}, "on_each_pair's_order": {"agree": 117, "disagree": 0, "too_close_to_tell": 3}, "mean_difference": -0.0719, "mean_absolute_difference_as_percent_of_the_mean_size": 5.1, "mean_absolute_difference_in_changes_between_members_as_percent_of_their_mean_size": 11.0}, "PBEsol against r²SCAN+rVV10": {"on_each_member's_sign": {"agree": 14, "disagree": 0}, "on_each_pair's_order": {"agree": 90, "disagree": 0, "too_close_to_tell": 1}, "mean_difference": 0.08, "mean_absolute_difference_as_percent_of_the_mean_size": 4.9, "mean_absolute_difference_in_changes_between_members_as_percent_of_their_mean_size": 9.5}}}]}